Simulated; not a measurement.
{"material": "amorphous Sb₁₅Ge₉Se₇₆", "family": "chalcogenide glasses", "design": {"Ge": 9, "As": 0, "Sb": 15, "Si": 0, "Ga": 0, "chalcogens": {"Se": 100}}, "nominal_atomic_percent": {"Sb": 15, "Ge": 9, "Se": 76.0}, "method": "One small cell of this glass. Two learned potentials were used, both NEPs fitted to r²SCAN-D3. The second is the first, fitted further with 1,739 structures of Sb with S, Se or Te. The second quenched this cell from the melt, at the density of its own larger glasses. The first's quench, which is also among the runs, only gave the glass's own record its density. r²SCAN-D3 in the DFT code relaxed the atoms without spin, with the volume held, and HSE06 was run on the result. A gap lies between a cell's highest filled and lowest empty levels at Γ. The gap without tail states leaves about four orbitals per hundred atoms out of each band. The formation energy is from the elements' crystals, with no correction. The quench is many orders of magnitude faster than any real melt's, and the glass has no hydrogen or pores, so a deposited film may be denser or lighter. This composition may crystallise or unmix when it is really melted. The potentials' structures are approximate, which can leave the gaps a little too narrow, and the second's haven't been compared with measurements.", "check_against_measurements": "None of these values has been checked against measurements.", "atoms_in_the_cell": {"Ge": 7, "Sb": 12, "Se": 60}, "shows_crystalline_order": false, "formation_energy_ev_per_atom": -0.089, "r2scan_gap_ev": null, "r2scan_gap_without_tail_states_ev": 1.671, "hse06_gap_ev": null, "hse06_gap_without_tail_states_ev": 2.21, "relaxation": {"converged": true, "largest_force_left_ev_per_angstrom": 0.02}, "structure_from_the_learned_potential": {"cubic_cell_side_angstrom": 13.639, "positions_angstrom": {"Ge": [[12.457, 0.379, 8.743], [10.225, 7.496, 1.848], [0.982, 2.054, 3.567], [4.628, 9.725, 13.541], [12.583, 13.515, 5.112], [1.47, 2.689, 0.627], [13.591, 7.482, 0.911]], "Sb": [[9.21, 0.552, 10.767], [3.128, 5.463, 6.207], [11.849, 7.673, 9.749], [11.739, 3.86, 10.662], [5.78, 3.168, 4.592], [12.166, 10.833, 11.341], [8.417, 13.073, 3.832], [9.642, 10.517, 7.695], [7.917, 2.075, 0.82], [5.028, 13.032, 1.615], [12.106, 13.26, 0.865], [4.997, 2.078, 8.073]], "Se": [[1.743, 0.914, 12.715], [10.634, 2.049, 8.909], [9.773, 10.581, 10.282], [0.139, 3.366, 5.33], [10.052, 1.755, 12.976], [3.661, 5.214, 10.27], [7.11, 11.88, 12.164], [7.461, 12.379, 0.807], [0.914, 1.463, 8.389], [7.943, 7.891, 5.864], [10.332, 5.623, 9.429], [4.792, 11.579, 11.997], [7.293, 2.356, 10.449], [1.079, 9.347, 13.519], [5.437, 13.106, 7.831], [3.811, 8.99, 9.224], [8.986, 5.815, 6.285], [11.779, 2.108, 5.432], [1.655, 4.799, 13.209], [2.951, 8.242, 12.661], [0.613, 6.681, 9.637], [11.553, 12.28, 3.331], [7.765, 8.724, 8.034], [7.057, 3.058, 6.829], [12.384, 13.415, 11.078], [13.033, 2.548, 1.81], [4.942, 3.345, 13.108], [3.624, 2.31, 5.838], [3.014, 2.483, 2.417], [2.147, 12.079, 9.919], [4.826, 5.577, 8.262], [5.513, 1.506, 11.739], [5.053, 5.687, 4.508], [11.968, 8.655, 7.28], [9.056, 1.876, 3.138], [5.817, 13.476, 4.07], [7.816, 12.872, 7.854], [7.912, 4.731, 0.689], [9.107, 0.38, 6.214], [1.599, 5.934, 1.644], [12.322, 8.13, 2.776], [10.914, 5.888, 4.984], [9.532, 5.247, 2.347], [2.394, 8.034, 5.995], [0.283, 4.365, 9.307], [1.216, 13.531, 4.477], [12.346, 12.222, 7.154], [8.771, 9.193, 2.692], [1.631, 9.854, 9.335], [2.161, 13.156, 7.853], [11.152, 10.981, 0.067], [10.276, 7.662, 13.114], [4.178, 9.184, 6.913], [6.795, 8.059, 2.193], [12.192, 6.292, 12.999], [4.186, 10.612, 2.049], [12.753, 6.641, 6.271], [1.079, 12.835, 0.543], [5.457, 5.217, 11.819], [6.635, 8.404, 13.532]]}}, "structure_relaxed_by_dft": {"cubic_cell_side_angstrom": 13.639, "positions_angstrom": {"Ge": [[12.08, 0.548, 8.743], [9.682, 7.484, 1.975], [1.272, 1.814, 3.568], [4.188, 9.946, 0.152], [12.738, 13.413, 4.993], [1.412, 2.79, 0.651], [13.095, 7.429, 1.088]], "Sb": [[9.097, 0.679, 10.996], [3.3, 5.844, 6.58], [12.081, 7.415, 9.845], [12.892, 3.561, 10.743], [5.797, 3.469, 4.481], [11.848, 10.868, 11.063], [8.375, 13.031, 3.337], [9.888, 9.99, 7.638], [7.925, 2.185, 0.743], [5.057, 13.2, 1.243], [12.127, 13.254, 0.813], [4.996, 2.329, 7.987]], "Se": [[1.515, 1.159, 12.56], [9.97, 1.636, 8.718], [9.443, 10.788, 10.106], [0.655, 2.853, 5.596], [9.956, 2.422, 12.747], [4.526, 6.617, 10.375], [6.469, 11.758, 11.741], [7.351, 12.197, 0.314], [0.139, 2.167, 8.731], [8.396, 6.888, 6.17], [11.178, 5.069, 9.521], [4.17, 11.7, 12.144], [6.997, 2.251, 10.222], [0.528, 9.254, 13.56], [5.059, 13.352, 7.853], [4.056, 9.666, 9.185], [9.677, 4.937, 6.317], [12.077, 2.07, 5.206], [1.509, 5.032, 13.524], [2.661, 8.246, 13.267], [0.878, 7.019, 10.68], [11.612, 12.186, 3.271], [8.485, 7.922, 8.288], [7.123, 2.948, 6.665], [12.077, 13.479, 11.045], [13.15, 2.395, 2.025], [4.838, 3.502, 12.847], [3.702, 2.481, 5.645], [3.136, 2.465, 2.277], [1.902, 12.714, 9.644], [5.323, 6.163, 8.2], [5.19, 1.525, 11.48], [4.979, 5.951, 4.656], [12.636, 8.043, 7.352], [9.359, 1.782, 2.871], [5.888, 0.096, 3.644], [7.826, 11.21, 6.612], [7.442, 4.702, 1.199], [8.775, 13.241, 5.902], [1.07, 5.982, 2.038], [11.746, 8.332, 2.797], [11.562, 5.433, 5.023], [9.1, 5.306, 2.786], [2.601, 8.355, 6.123], [1.437, 4.832, 10.082], [1.348, 13.185, 4.217], [12.481, 12.377, 7.198], [8.186, 9.126, 2.813], [1.843, 10.364, 9.453], [2.736, 13.313, 7.54], [11.207, 10.879, 13.566], [9.853, 7.459, 13.234], [4.37, 9.658, 6.839], [6.28, 7.968, 2.092], [11.721, 6.039, 13.328], [4.05, 11.002, 2.227], [13.34, 5.995, 6.462], [1.107, 12.92, 0.278], [5.871, 5.267, 11.756], [6.116, 8.579, 13.479]]}}, "notes_on_the_results": {"why_null": "Values of r2scan_gap_ev and hse06_gap_ev that aren't known to be sound are left out."}, "run_times": ["the first learned potential's quench at 0.5 K/ps in LAMMPS, 4 melts to a run, 4 runs (400 atoms): 6,151 to 6,422 s each on 4 vCPUs (AMD EPYC).", "the second learned potential's quench at 0.5 K/ps in LAMMPS, 16 melts to a run: 7,215 s on 16 vCPUs (AMD EPYC).", "the second learned potential's quench of small cells in LAMMPS, 6 cells to a run: 109 s on 8 vCPUs (Intel Xeon).", "r²SCAN-D3 relaxation of the atoms in the DFT code, 6 cells to a run: 321 s on 16 vCPUs (AMD EPYC).", "HSE06 single point, 6 cells to a run: 295 s on 16 vCPUs (Intel Xeon).", "r²SCAN-D3 single point, 6 cells to a run: 85 s on 16 vCPUs (Intel Xeon)."]}